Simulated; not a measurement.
{"formula": "Ca2YSbO6", "space_group": "Pc", "property": "infrared spectrum", "method": {"name": "r²SCAN, from the harmonic vibrations at Γ and the Born charges", "program": "dft", "known_error": "In our tests of r²SCAN on 200 measured infrared and Raman lines of 41 crystals, half of the frequencies were within 1.6% and nine in ten within 7%, soft ones worst, but no intensity was compared with a measurement."}, "notes": ["By symmetry, the optical modes are 28A′ + 29A″, seen in both Raman and infrared spectra.", "Only a few kinds of bond are examined in naming a mode's motion, so it may also stretch others.", "The lines are at their harmonic, transverse frequencies. Stability away from Γ wasn't calculated. Intensities are areas, averaged over directions and for a mole of the formula as it's written. A relative one has the largest as 100. Brackets give the direction of the field that is absorbed. Only the main shares of the kinetic energy are given.", "The values leave out spin–orbit coupling.", "The remaining notes are on the crystal's structure and ground state.", "The gap in r²SCAN is typically 20 to 30% too narrow, by our tests."], "caution": "Some of these results are doubtful; see the notes after them.", "values": {"infrared_active_lines": 57, "strongest_line_cm-1": 384, "its_intensity_km_per_mol": 730, "total_intensity_km_per_mol": 7340, "highest_polar_longitudinal_frequency_cm-1": 715, "lines": [{"frequency_cm-1": 70, "symmetry": "A′ (⊥ b)", "relative_intensity": 39, "raman_active": true, "kinetic_energy": "O 47%, Y 35%"}, {"frequency_cm-1": 85, "symmetry": "A″ (∥ b)", "relative_intensity": 5, "raman_active": true, "kinetic_energy": "O 37%, Sb 36%, Y 18%", "motion": "shifts SbO₆ groups"}, {"frequency_cm-1": 102, "symmetry": "A′ (⊥ b)", "relative_intensity": 9, "raman_active": true, "kinetic_energy": "O 40%, Ca 28%, Y 19%"}, {"frequency_cm-1": 118, "symmetry": "A″ (∥ b)", "relative_intensity": 0, "raman_active": true, "kinetic_energy": "Y 54%, O 39%"}, {"frequency_cm-1": 137, "symmetry": "A″ (∥ b)", "relative_intensity": 8, "raman_active": true, "kinetic_energy": "Ca 47%, O 31%, Y 19%"}, {"frequency_cm-1": 147, "symmetry": "A′ (⊥ b)", "relative_intensity": 5, "raman_active": true, "kinetic_energy": "Y 37%, O 32%, Ca 30%"}, {"frequency_cm-1": 150, "symmetry": "A″ (∥ b)", "relative_intensity": 0, "raman_active": true, "kinetic_energy": "Sb 37%, Ca 28%, O 18%"}, {"frequency_cm-1": 155, "symmetry": "A′ (⊥ b)", "relative_intensity": 6, "raman_active": true, "kinetic_energy": "Sb 34%, O 25%, Ca 23%"}, {"frequency_cm-1": 168, "symmetry": "A′ (⊥ b)", "relative_intensity": 22, "raman_active": true, "kinetic_energy": "Ca 50%, Y 26%, O 16%"}, {"frequency_cm-1": 175, "symmetry": "A″ (∥ b)", "relative_intensity": 2, "raman_active": true, "kinetic_energy": "Y 45%, Ca 32%, O 16%"}, {"frequency_cm-1": 178, "symmetry": "A″ (∥ b)", "relative_intensity": 5, "raman_active": true, "kinetic_energy": "Ca 60%, Sb 21%, O 16%"}, {"frequency_cm-1": 182, "symmetry": "A′ (⊥ b)", "relative_intensity": 4, "raman_active": true, "kinetic_energy": "Ca 71%, O 20%"}, {"frequency_cm-1": 199, "symmetry": "A′ (⊥ b)", "relative_intensity": 51, "raman_active": true, "kinetic_energy": "Y 46%, O 28%, Sb 15%"}, {"frequency_cm-1": 205, "symmetry": "A″ (∥ b)", "relative_intensity": 16, "raman_active": true, "kinetic_energy": "Y 46%, O 20%, Ca 18%"}, {"frequency_cm-1": 211, "symmetry": "A″ (∥ b)", "relative_intensity": 0, "raman_active": true, "kinetic_energy": "O 56%, Ca 31%"}, {"frequency_cm-1": 220, "symmetry": "A″ (∥ b)", "relative_intensity": 1, "raman_active": true, "kinetic_energy": "Ca 52%, Sb 19%, O 15%"}, {"frequency_cm-1": 228, "symmetry": "A″ (∥ b)", "relative_intensity": 17, "raman_active": true, "kinetic_energy": "Ca 70%, O 22%"}, {"frequency_cm-1": 235, "symmetry": "A″ (∥ b)", "relative_intensity": 0, "raman_active": true, "kinetic_energy": "O 61%"}, {"frequency_cm-1": 237, "symmetry": "A′ (⊥ b)", "relative_intensity": 29, "raman_active": true, "kinetic_energy": "Ca 74%"}, {"frequency_cm-1": 256, "symmetry": "A′ (⊥ b)", "relative_intensity": 2, "raman_active": true, "kinetic_energy": "O 47%, Ca 40%"}, {"frequency_cm-1": 264, "symmetry": "A′ (⊥ b)", "relative_intensity": 8, "raman_active": true, "kinetic_energy": "O 54%, Ca 25%, Y 21%"}, {"frequency_cm-1": 272, "symmetry": "A″ (∥ b)", "relative_intensity": 2, "raman_active": true, "kinetic_energy": "O 76%, Ca 21%"}, {"frequency_cm-1": 275, "symmetry": "A′ (⊥ b)", "relative_intensity": 22, "raman_active": true, "kinetic_energy": "Ca 63%, O 33%"}, {"frequency_cm-1": 287, "symmetry": "A′ (⊥ b)", "relative_intensity": 16, "raman_active": true, "kinetic_energy": "Ca 36%, O 35%, Sb 27%"}, {"frequency_cm-1": 289, "symmetry": "A″ (∥ b)", "relative_intensity": 14, "raman_active": true, "kinetic_energy": "Ca 49%, O 40%"}, {"frequency_cm-1": 298, "symmetry": "A″ (∥ b)", "relative_intensity": 11, "raman_active": true, "kinetic_energy": "O 75%, Ca 16%", "motion": "turns SbO₆ groups"}, {"frequency_cm-1": 303, "symmetry": "A′ (⊥ b)", "relative_intensity": 0, "raman_active": true, "kinetic_energy": "O 58%, Ca 24%, Sb 15%"}, {"frequency_cm-1": 308, "symmetry": "A″ (∥ b)", "relative_intensity": 3, "raman_active": true, "kinetic_energy": "O 47%, Ca 43%"}, {"frequency_cm-1": 317, "symmetry": "A′ (⊥ b)", "relative_intensity": 10, "raman_active": true, "kinetic_energy": "O 80%"}, {"frequency_cm-1": 331, "symmetry": "A″ (∥ b)", "relative_intensity": 10, "raman_active": true, "kinetic_energy": "O 53%, Ca 35%"}, {"frequency_cm-1": 332, "symmetry": "A′ (⊥ b)", "relative_intensity": 5, "raman_active": true, "kinetic_energy": "O 63%, Sb 18%", "motion": "bends SbO₆ groups"}, {"frequency_cm-1": 337, "symmetry": "A″ (∥ b)", "relative_intensity": 25, "raman_active": true, "kinetic_energy": "O 61%, Sb 20%, Ca 18%", "motion": "bends SbO₆ groups"}, {"frequency_cm-1": 372, "symmetry": "A′ (⊥ b)", "relative_intensity": 31, "raman_active": true, "kinetic_energy": "O 43%, Ca 35%, Sb 15%"}, {"frequency_cm-1": 380, "symmetry": "A″ (∥ b)", "relative_intensity": 87, "raman_active": true, "kinetic_energy": "O 71%, Sb 16%", "motion": "bends SbO₆ groups"}, {"frequency_cm-1": 384, "symmetry": "A′ (⊥ b)", "relative_intensity": 100, "raman_active": true, "kinetic_energy": "O 83%", "motion": "bends SbO₆ groups"}, {"frequency_cm-1": 393, "symmetry": "A′ (⊥ b)", "relative_intensity": 78, "raman_active": true, "kinetic_energy": "O 82%", "motion": "bends SbO₆ groups"}, {"frequency_cm-1": 408, "symmetry": "A″ (∥ b)", "relative_intensity": 4, "raman_active": true, "kinetic_energy": "O 93%", "motion": "bends SbO₆ groups"}, {"frequency_cm-1": 409, "symmetry": "A′ (⊥ b)", "relative_intensity": 42, "raman_active": true, "kinetic_energy": "O 92%", "motion": "bends SbO₆ groups"}, {"frequency_cm-1": 431, "symmetry": "A′ (⊥ b)", "relative_intensity": 7, "raman_active": true, "kinetic_energy": "O 96%", "motion": "bends SbO₆ groups"}, {"frequency_cm-1": 433, "symmetry": "A″ (∥ b)", "relative_intensity": 34, "raman_active": true, "kinetic_energy": "O 76%", "motion": "bends SbO₆ groups"}, {"frequency_cm-1": 450, "symmetry": "A″ (∥ b)", "relative_intensity": 5, "raman_active": true, "kinetic_energy": "O 96%", "motion": "bends SbO₆ groups"}, {"frequency_cm-1": 451, "symmetry": "A′ (⊥ b)", "relative_intensity": 23, "raman_active": true, "kinetic_energy": "O 95%", "motion": "bends SbO₆ groups"}, {"frequency_cm-1": 480, "symmetry": "A″ (∥ b)", "relative_intensity": 7, "raman_active": true, "kinetic_energy": "O 92%", "motion": "bends SbO₆ groups"}, {"frequency_cm-1": 481, "symmetry": "A′ (⊥ b)", "relative_intensity": 6, "raman_active": true, "kinetic_energy": "O 91%", "motion": "bends SbO₆ groups"}, {"frequency_cm-1": 505, "symmetry": "A″ (∥ b)", "relative_intensity": 0, "raman_active": true, "kinetic_energy": "O 95%", "motion": "bends SbO₆ groups"}, {"frequency_cm-1": 523, "symmetry": "A′ (⊥ b)", "relative_intensity": 1, "raman_active": true, "kinetic_energy": "O 99%", "motion": "stretches Sb–O antisymmetrically"}, {"frequency_cm-1": 549, "symmetry": "A′ (⊥ b)", "relative_intensity": 4, "raman_active": true, "kinetic_energy": "O 99%", "motion": "stretches Sb–O antisymmetrically"}, {"frequency_cm-1": 557, "symmetry": "A″ (∥ b)", "relative_intensity": 3, "raman_active": true, "kinetic_energy": "O 99%", "motion": "stretches Sb–O antisymmetrically"}, {"frequency_cm-1": 576, "symmetry": "A′ (⊥ b)", "relative_intensity": 65, "raman_active": true, "kinetic_energy": "O 94%", "motion": "stretches Sb–O antisymmetrically"}, {"frequency_cm-1": 579, "symmetry": "A″ (∥ b)", "relative_intensity": 13, "raman_active": true, "kinetic_energy": "O 91%", "motion": "stretches Sb–O antisymmetrically"}, {"frequency_cm-1": 588, "symmetry": "A″ (∥ b)", "relative_intensity": 68, "raman_active": true, "kinetic_energy": "O 91%", "motion": "stretches Sb–O antisymmetrically"}, {"frequency_cm-1": 589, "symmetry": "A′ (⊥ b)", "relative_intensity": 7, "raman_active": true, "kinetic_energy": "O 95%", "motion": "stretches Sb–O antisymmetrically"}, {"frequency_cm-1": 617, "symmetry": "A″ (∥ b)", "relative_intensity": 6, "raman_active": true, "kinetic_energy": "O 96%", "motion": "stretches Sb–O antisymmetrically"}, {"frequency_cm-1": 637, "symmetry": "A′ (⊥ b)", "relative_intensity": 58, "raman_active": true, "kinetic_energy": "O 91%", "motion": "stretches Sb–O antisymmetrically"}, {"frequency_cm-1": 640, "symmetry": "A″ (∥ b)", "relative_intensity": 7, "raman_active": true, "kinetic_energy": "O 91%", "motion": "stretches Sb–O antisymmetrically"}, {"frequency_cm-1": 687, "symmetry": "A′ (⊥ b)", "relative_intensity": 0, "raman_active": true, "kinetic_energy": "O 100%", "motion": "stretches Sb–O symmetrically"}, {"frequency_cm-1": 692, "symmetry": "A″ (∥ b)", "relative_intensity": 0, "raman_active": true, "kinetic_energy": "O 99%", "motion": "stretches Sb–O symmetrically"}]}, "structure": {"cell": {"a": 5.541, "b": 5.836, "c": 9.735, "beta": 124.14}, "sites": [["Ca", "2a", 0, 0.198, 0], ["Ca", "2a", 0.2304, 0.245, 0.7466], ["Y", "2a", 0.4531, 0.3133, 0.4886], ["Sb", "2a", 0.7325, 0.2456, 0.2478], ["O", "2a", 0.0873, 0.0751, 0.3083], ["O", "2a", 0.393, 0.4288, 0.1975], ["O", "2a", 0.5012, 0.046, 0.6716], ["O", "2a", 0.6217, 0.318, 0.0194], ["O", "2a", 0.8208, 0.1857, 0.4749], ["O", "2a", 0.9948, 0.4793, 0.8285]], "relaxed_in": "r²SCAN", "starting_structure": "a guess, made by putting other elements into another crystal's structure, and relaxing or resizing it with learned potentials"}, "ground_state": {"method": "r²SCAN", "program": "dft", "energy_above_hull_meV_per_atom": 13, "magnetic_order": "none"}, "notes_on_the_results": {"notes": ["The second strongest line, at 380 cm⁻¹, is 87% as strong as the strongest, so a small error could make them change places.", "The Born charges, as means over directions and each element's atoms, are 2.47 for Ca, 3.71 for Y, 4.51 for Sb and −2.20 for O. A line's dipole needn't follow from the mean Born charges, since their principal values run from −3.13 to −1.62 for O.", "The remaining notes are on the crystal's structure and ground state.", "The crystal lies 13 meV per atom above another structure of this formula, one from our own calculations in space group P2_1/c."]}, "run_times": {"this_property": ["r²SCAN DFPT Γ-point phonons, permittivity and Born charges with their ground state (20 atoms, 36 k-points, further k-points of its own for the field's response): 1.7 min on 16 vCPUs (Intel Xeon)."]}}